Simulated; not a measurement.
{"reaction": "Ru(NH2)2F3 + NH3 → Ru(NH2)3F2 + HF", "what": "Protolysis in the gas: the NH2 of NH3 takes the place of F on Ru, and that leaves with its H.", "about": "One reaction of two uncharged molecules in the gas. The first is a precursor for atomic layer or chemical vapour deposition, a fragment of one or the product of its earlier exchanges, and the other a co-reactant, etchant, by-product or radical that it may meet. Such reactions run where doses overlap, and are only analogues of those on a surface. The reaction was listed by rule, so the same pair may react faster in another way, and its molecules may never have been made. Each is taken as a monomer, though some, such as BH3 and many of Al's, dimerise. Formulas show which atoms are joined, and no multiple bonds.", "method": {"program": "PySCF 2.15.1, in Gaussian basis sets with density fitting. Elements beyond Kr have scalar-relativistic core potentials, and lighter ones no relativity.", "search": "The learned potential OrbMol-v2 searched each molecule's shapes, conformers and spins. It sought the path from random guesses with the bonds half made, and by drawing the free molecules together, and followed each saddle down on both sides. Isomers of one complex are taken to interconvert freely.", "structures": "The lowest few forms of each molecule and the lowest path's saddles were relaxed in ωB97X-D3(BJ), in def2-TZVP with def2-SVP on C and H. So were that path's intermediates, and the reactants' complex and the deepest one where the potential binds them by over 34 kJ/mol, in one whole spin. That functional also gave the harmonic vibrations (by finite differences), the dipoles, the Mayer bond orders and the Hirshfeld charges, whose free atoms are spherical, spin-restricted Hartree–Fock ones.", "energies": "Single points on those structures in def2-TZVPD, with no counterpoise correction. ωB97M-V is the main method, and each molecule has the spin that is lowest in it. Open shells are unrestricted, and so is a singlet saddle, pair's complex or molecule with a partly filled d shell, where ωB97X-D3(BJ) finds that lower. Those states were tested for stability only in that functional, from which the others start. The d⁰ molecules of Cr, Ru and Os were tested too, unless a doubt says otherwise, but are taken as open shells only where all four functionals prefer that by 8 kJ/mol or more, since exact exchange favours it. Other singlet molecules are restricted and untested. r²SCAN has no exact exchange, and usually puts barriers too low. Spin–orbit coupling is left out, but for the levels of free O, OH and halogen atoms, which are from separate first-order PBE0 runs in our DFT code.", "CCSD(T)": "On restricted Hartree–Fock orbitals with a frozen core, in def2-TZVPP, plus MP2's change on going to def2-QZVPP. It isn't extrapolated to a complete basis. Transition metals' outer s and p shells, and the d shells of Ga to Br and In to I, are correlated in these valence bases with no counterpoise correction, which overbinds their saddles and complexes (by up to 26 kJ/mol, or 39%, in a few tests in MP2).", "thermal_terms": "Ideal gases at 1 bar, of rigid rotors with unscaled harmonic vibrations, each in one conformer. The entropy of modes under about 100 cm⁻¹ is damped by Grimme's formula. All the methods share these terms.", "rates": "Transition-state theory from the free reactants over each saddle, with Eckart's tunnelling. That is in series with their meeting, as hard spheres 5 Å across, and with the products' parting, by detailed balance with such a meeting (or for a single product, with its falling apart at kT/h). They're forward rates, in the limit of high pressure, with any complex in a steady state. An error of 10 kJ/mol changes one eightfold at 300 °C. The shared entropies' error can be tenfold too, and isn't in the spread."}, "known_errors": ["Against measurements on small molecules, ωB97M-V missed three of our five marks. Its reaction enthalpies are off by 7 kJ/mol on average (8%) in 27 cases with no transition metal, which passed, and by 20 (24%) in 14 with one, which missed. Its 16 rates of abstraction are off threefold on average, which passed. Its 12 other rates are off twentyfold, and their changes between like cases by 106%, which missed. The worst are its only two of transition metals: Ti(NMe2)4 with NH3 is ten million times too slow, for no known reason, and Fe(CO)4 with H2, which changes spin, 20,000 times too fast. Its 20 activation energies are off by 7 kJ/mol (42%), which missed. In that order CCSD(T), which lacks that Ti case, is off by 6%, 16%, elevenfold, eightfold and 21%. Four more cases have no calculated rate. Nearly all the rates are of silanes and germanes, and none is of Mo, W, Ru, Rh or Ir, nor of an exchange between centres, a silylation, an addition to an oxo or a transfer of O.", "In 47 random cases with a rate, most of them small, a separate search from other random starts gave one over ten times higher in 1 (2%), by 300,000 times, and over ten times lower in 2.", "DFT refines only the potential's lowest saddle for a stage, unless that fails. "], "molecules": {"Ru(NH2)2F3": {"spin": "doublet", "reacting_bonds": ["Ru–F 1.91 Å, order 0.79"], "charges_e": ["Ru +0.81"], "dipole_D": 4.14, "symmetry_number": 2}, "NH3": {"spin": "singlet", "reacting_bonds": ["H–N 1.01 Å, order 1.00"], "dipole_D": 1.7, "symmetry_number": 3}, "Ru(NH2)3F2": {"spin": "doublet", "reacting_bonds": ["Ru–N 1.83 Å, order 1.18"], "charges_e": ["Ru +0.76"], "dipole_D": 0.16, "symmetry_number": 6}, "HF": {"spin": "singlet", "reacting_bonds": ["H–F 0.93 Å, order 0.97"], "dipole_D": 1.9, "symmetry_number": 1}}, "reaction_enthalpy_at_298_K_kJ_mol": {"ωB97M-V": -1.2, "PW6B95-D3(BJ)": -1.3, "PBE0-D3(BJ)": -5.0, "r²SCAN-D4": 7.1, "CCSD(T)": -7.6, "range": "14.7 kJ/mol, of values near zero", "signs": "differ"}, "of_which_zero_point_kJ_mol": -8.9, "reaction_entropy_at_298_K_J_mol_K": 5.1, "ωB97M-V_reaction_free_energy_at_1_bar_kJ_mol": {"100 °C": -2.9, "200 °C": -3.4, "300 °C": -4.1, "400 °C": -5.0}, "paths": [{"whole_spin": "doublet", "tries": 312, "path": "The lowest found. A lower one may exist.", "stages": [{"saddle_between": "the reactants' complex and the products' complex, by descents in DFT", "imaginary_mode_cm-1": "430i", "enthalpy_over_the_free_reactants_at_298_K_kJ_mol": {"ωB97M-V": 3.9, "PW6B95-D3(BJ)": 7.0, "PBE0-D3(BJ)": -0.5, "r²SCAN-D4": -5.9, "CCSD(T)": 0.2, "range": "12.9 kJ/mol, of values near zero", "signs": "differ"}, "of_which_zero_point_kJ_mol": -2.5, "entropy_at_298_K_J_mol_K": -151.4, "parting": ["Ru–F 2.35 Å, order 0.30", "H–N 1.32 Å, order 0.41"], "forming": ["Ru–N 1.99 Å, order 0.81", "H–F 1.10 Å, order 0.56"], "charge_on_the_first_reactants_atoms_e": -0.12, "spin_on_them": 1.0, "structure_Å": "Ru 0.00 0.00 0.00; F -1.00 -1.63 -0.08; F 1.09 1.55 0.20; F -1.88 1.16 0.80; N -0.75 0.64 -1.58; H -0.75 1.65 -1.66; H -1.67 0.25 -1.78; N 1.49 -0.95 -0.37; H 1.43 -1.93 -0.60; H 2.38 -0.48 -0.47; N -0.26 0.00 1.98; H -1.31 0.72 1.64; H 0.48 0.48 2.48; H -0.44 -0.93 2.35"}], "lowest_complexes_found": [{"what": "the reactants' complex", "enthalpy_over_the_free_reactants_at_298_K_kJ_mol": {"ωB97M-V": -54.6, "PW6B95-D3(BJ)": -54.8, "PBE0-D3(BJ)": -55.6, "r²SCAN-D4": -63.9, "range": "9.3 kJ/mol, 16% of their mean size", "signs": "agree"}, "entropy_at_298_K_J_mol_K": -136.7, "parting": ["Ru–F 1.89 Å, order 0.70", "H–N 1.02 Å, order 0.96"], "forming": ["Ru–N 2.21 Å, order 0.44", "H–F 2.13 Å, order 0.02"], "charge_on_the_first_reactants_atoms_e": -0.23, "spin_on_them": 1.0}]}], "rates": {"°C": [100, 200, 300, 400], "log10_rate_constant_cm3_per_molecule_and_s": {"ωB97M-V": [-14.8, -14.5, -14.3, -14.1], "PW6B95-D3(BJ)": [-15.3, -14.9, -14.6, -14.4], "PBE0-D3(BJ)": [-14.2, -14.1, -13.9, -13.8], "r²SCAN-D4": [-13.5, -13.5, -13.5, -13.4], "CCSD(T)": [-14.3, -14.1, -14.0, -13.8], "range": [1.8, 1.4, 1.1, 1.0]}, "ωB97M-V_log10_chance_per_collision": [-5.6, -5.3, -5.2, -5.0], "ωB97M-V_limited_at_300_°C_by": "a saddle", "ωB97M-V_tunnelling_factor_at_the_highest_saddle": [1.2, 1.1, 1.1, 1.1]}, "run_times": ["search over shapes, conformers and spins, with the learned potential OrbMol-v2, 4 runs (2 to 12 atoms): 12 to 43 s each on 4 vCPUs (AMD EPYC, Intel Xeon).", "ωB97X-D3(BJ) relaxations and vibrations, and single points in four functionals, in PySCF, 2 runs (10 to 12 atoms): 940 to 1,010 s each on 8 vCPUs (AMD EPYC).", "ωB97X-D3(BJ) relaxations and vibrations, and single points in four functionals, in PySCF, 2 runs (2 to 4 atoms): 10 to 16 s each on 4 vCPUs (AMD EPYC).", "search for a reaction's path, with the learned potential OrbMol-v2, 2 runs (14 atoms): 380 to 910 s each on 16 vCPUs (AMD EPYC).", "ωB97X-D3(BJ) saddle search and vibrations, and single points in four functionals, in PySCF (14 atoms): 4,951 s on 8 vCPUs (AMD EPYC).", "ωB97X-D3(BJ) relaxation of a complex, its vibrations, and single points in four functionals, in PySCF (14 atoms): 2,315 s on 8 vCPUs (AMD EPYC).", "CCSD(T) in a triple-zeta basis, and MP2 in that and a quadruple-zeta one, in PySCF, 2 runs (12 to 14 atoms): 4,611 to 14,671 s each on 32 vCPUs (AMD EPYC, Intel Xeon).", "CCSD(T) in a triple-zeta basis, and MP2 in that and a quadruple-zeta one, in PySCF (10 atoms): 6,952 s on 16 vCPUs (AMD EPYC).", "CCSD(T) in a triple-zeta basis, and MP2 in that and a quadruple-zeta one, in PySCF, 2 runs (2 to 4 atoms): 4 to 8 s each on 4 vCPUs (AMD EPYC)."]}